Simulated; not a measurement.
{"formula": "AuHf4S8", "space_group": "F-43m", "property": "orbital make-up of the electronic states", "method": {"name": "r²SCAN, with Löwdin's projections of the states", "program": "our DFT code", "known_error": "In our tests on 61 crystals, our DFT code and VASP agreed within 0.05 eV on a centre and 1 point on a share nine times in ten, but another choice of orbitals often changes a share by 10 to 60% of itself, and typically moves a centre by 0.1 eV, or by 0.3 for an early metal's d and 0.7 for a metal's p."}, "notes": ["Our DFT code projects the states on free atoms' orbitals, made orthogonal by Löwdin's method, and our own script averages over energy, so counts and shares are approximate.", "A shell's centre is the mean energy of the middle 80% of its filled states, over all its element's atoms, and its marks are the means around their 10% and 90% points. Its count includes its share of the bonds, so a formally empty shell has one too.", "Energies are from the Fermi level, and states are counted down to −12 eV, or −17 for Hf 5d and S 3p. A shell may have gaps between its marks, so its centre is a mean and needn't be a level. Weight in a distant band can pull a mark far out, and the centre too.", "Densities of states are of both spins, and are converged to about 5%, except beside narrow peaks and in dips. Those at the Fermi level are averaged over about 0.1 eV, so beside a steep edge they take in its tail.", "The rest of the states lies in shells that aren't named, such as most elements' outer s, or in no orbital, as between the atoms. Most metals' empty p shells aren't projected on, so their neighbours' counts and shares take in part of that weight.", "These states are calculated without spin–orbit coupling, which would split Au 5d and Hf 5d."], "structure": {"cell": {"a": 10.5}, "sites": [["Au", "4a", 0, 0, 0], ["Hf", "16e", 0.3781, 0.3781, 0.3781], ["S", "16e", 0.1338, 0.1338, 0.1338], ["S", "16e", 0.6202, 0.6202, 0.6202]], "relaxed_in": "r²SCAN", "starting_structure": "a guess, made by putting other elements into a structure that a learned potential had relaxed, and scaling its cell"}, "values": {"filled_shells": {"Au 5d": {"electrons_per_atom": 9.6, "centre_eV": -4.37, "lower_mark_eV": -6.3, "upper_mark_eV": -2.1}, "Hf 5d": {"electrons_per_atom": 2.6, "centre_eV": null, "lower_mark_eV": null, "upper_mark_eV": -1.8}, "S 3p": {"electrons_per_atom": 4.6, "centre_eV": -4.39, "lower_mark_eV": -6.3, "upper_mark_eV": -2.5}}, "states_at_the_fermi_level_per_eV_per_atom": 0.28, "mean_states_per_eV_per_atom_in_ranges_from_the_fermi_level": {"−1.5 to 0 eV": 0.062, "−0.3 to 0 eV": 0.19, "0 to 0.3 eV": 0.45, "0 to 1.5 eV": 0.51}, "shares_at_the_fermi_level_percent": {"Hf 5d": 76, "S 3p": 13, "Au 5d": 1, "the rest": 10}, "states_at_the_fermi_level_per_eV_per_atom_of_its_element": {"Au 5d": 0.035, "Hf 5d": 0.68, "S 3p": 0.06}}, "ground_state": {"method": "r²SCAN", "program": "our DFT code", "energy_above_hull_meV_per_atom": 98, "magnetic_order": "none"}, "notes_on_the_results": {"notes": ["Part of Hf 5d lies far down, among the s bands, which pull its lower mark down to −12.8 eV, and can pull its centre too, which comes out at −5.24 eV, so neither is given as a value.", "Within 1.5 eV of the Fermi level the density of states, per eV and atom and averaged over about 0.1 eV, is highest (0.66) at +1.25 eV. Unaveraged, it is under 0.002, as in a gap or a very light band, from about −1.33 to −0.63 eV.", "The remaining notes are on the crystal's structure and ground state.", "The ground state's Fermi level lies about 0.7 eV above a gap of about 0.7 eV, with 1 electron between them for every 13 atoms."]}, "run_times": {"this_property": ["Our DFT code, r²SCAN single point with density of states (13 atoms, 6×6×6 k-mesh, 11×11×11 k-mesh for the density of states): 19 s on 16 vCPUs (AMD EPYC)."]}}